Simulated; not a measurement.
{"series": "Mo at the Σ3 (111)[1-10] symmetric tilt boundary of fcc metals", "what_changes": "the host", "about": "These values are gathered from the members' own records, and the series may have further members that aren't given here. A pair of members is compared in the methods that have both. The methods disagree on it if two put it in opposite orders, each by more than any stated margin, and it's otherwise too close to tell if one is within that margin. Signs are counted likewise. A percentage is null where the mean size is within the margin. Agreement between methods doesn't show that they're right.", "quantities": [{"quantity": "segregation energy, in eV: the guest's lowest form at the boundary less its lowest in the bulk, so negative where it's bound", "methods_and_checks": ["r²SCAN relaxations, from a learned potential's search, with the other methods as single points on those structures, scaled to their own lattices. They're at 0 K, with one guest in a small periodic cell. In our tests on 14 cases in metals, twice the area moved the lowest segregation energy by 0.04 eV on average (6% of the mean size, and at most 0.20 eV), and the change in the work of separation by 0.05 eV on average (5% of the mean size, and at most 0.39 eV). Harder searches on other potentials found a form over 0.05 eV lower, in the bulk or at the boundary, in none of 40 random cases, and on the faces in 1 of 40. This sort missed its lab check, of segregation energies in metals. Differences between guests' enthalpies in one metal were off by 0.43 eV, or 139% of their measured size. The median of three of our higher-energy boundaries stood for a polycrystal. Ours is the lowest site's energy at 0 K, while a measurement is made hot, and averages over many sites."], "members": [{"member": "Cu", "r²SCAN": -0.02, "PBEsol": -0.02, "RPBE": -0.03}, {"member": "Rh", "r²SCAN": -0.06, "PBEsol": -0.06, "RPBE": -0.05}, {"member": "Ir", "r²SCAN": -0.08, "PBEsol": -0.08, "RPBE": -0.07}], "agreement": {"margin": 0.05, "all methods": {"on_each_member's_sign": {"agree": 1, "disagree": 0, "too_close_to_tell": 2}, "on_each_pair's_order": {"agree": 0, "disagree": 0, "too_close_to_tell": 3}}, "PBEsol against r²SCAN": {"on_each_member's_sign": {"agree": 2, "disagree": 0, "too_close_to_tell": 1}, "on_each_pair's_order": {"agree": 1, "disagree": 0, "too_close_to_tell": 2}, "mean_difference": 0.0, "mean_absolute_difference_as_percent_of_the_mean_size": 0.0, "mean_absolute_difference_in_changes_between_members_as_percent_of_their_mean_size": null}, "RPBE against r²SCAN": {"on_each_member's_sign": {"agree": 1, "disagree": 0, "too_close_to_tell": 2}, "on_each_pair's_order": {"agree": 0, "disagree": 0, "too_close_to_tell": 3}, "mean_difference": 0.00333, "mean_absolute_difference_as_percent_of_the_mean_size": 18.7, "mean_absolute_difference_in_changes_between_members_as_percent_of_their_mean_size": null}}}, {"quantity": "change in the ideal work of separation, in eV for each guest, when the boundary is parted into two free faces, with the guest in its lowest form on or just under either face", "methods_and_checks": ["r²SCAN relaxations, from a learned potential's search, with the other methods as single points on those structures, scaled to their own lattices. They're at 0 K, with one guest in a small periodic cell. In our tests on 14 cases in metals, twice the area moved the lowest segregation energy by 0.04 eV on average (6% of the mean size, and at most 0.20 eV), and the change in the work of separation by 0.05 eV on average (5% of the mean size, and at most 0.39 eV). Harder searches on other potentials found a form over 0.05 eV lower, in the bulk or at the boundary, in none of 40 random cases, and on the faces in 1 of 40. This sort passed its lab check, of the sign of a guest's effect on cohesion in metals. Most of those measurements are loose, and the size of the change is unchecked."], "members": [{"member": "Cu", "r²SCAN": 0.03, "PBEsol": 0.03, "RPBE": 0.04}, {"member": "Rh", "note": "In r²SCAN, on the faces, the cell without the guest is magnetic, which may be an artefact.", "r²SCAN": -0.27, "PBEsol": -0.26, "RPBE": -0.27}, {"member": "Ir", "r²SCAN": -0.26, "PBEsol": -0.22, "RPBE": -0.23}], "agreement": {"margin": 0.05, "all methods": {"on_each_member's_sign": {"agree": 2, "disagree": 0, "too_close_to_tell": 1}, "on_each_pair's_order": {"agree": 2, "disagree": 0, "too_close_to_tell": 1}}, "PBEsol against r²SCAN": {"on_each_member's_sign": {"agree": 2, "disagree": 0, "too_close_to_tell": 1}, "on_each_pair's_order": {"agree": 2, "disagree": 0, "too_close_to_tell": 1}, "mean_difference": 0.0167, "mean_absolute_difference_as_percent_of_the_mean_size": 8.9, "mean_absolute_difference_in_changes_between_members_as_percent_of_their_mean_size": 13.3}, "RPBE against r²SCAN": {"on_each_member's_sign": {"agree": 2, "disagree": 0, "too_close_to_tell": 1}, "on_each_pair's_order": {"agree": 2, "disagree": 0, "too_close_to_tell": 1}, "mean_difference": 0.0133, "mean_absolute_difference_as_percent_of_the_mean_size": 7.1, "mean_absolute_difference_in_changes_between_members_as_percent_of_their_mean_size": 10.0}}}]}